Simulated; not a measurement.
{"formula": "Ba3Pt3Zn", "space_group": "Cmcm", "property": "Bader charges", "method": {"name": "r²SCAN, with Bader's analysis of the density", "program": "our DFT code", "known_error": "In our tests on over 100 crystals, our DFT code's and VASP's mean charges of an element differed by 0.01 e in the median, and by about 0.3 e at most, in perchlorates, where our DFT code's match a calculation with all the electrons."}, "notes": ["Sites are numbered by element in the order of the structure's list, and are given only where an element's atoms differ by 0.05 e or more.", "A Bader charge is not an oxidation state: in a salt it's usually smaller, and in an alloy it also counts how the atoms share the space.", "Our own script averages the atoms' charges, and gives any maximum of the density on a bond between two like atoms of a non-metal or metalloid to those atoms.", "Electrons between the atoms, as in an electride, count as an atom's unless the density has a maximum there.", "The values leave out spin–orbit coupling."], "values": {"mean_charges_e": {"Ba": 1.18, "Pt": -1.22, "Zn": 0.14}, "charges_of_unlike_sites_e": {"Pt1": -1.35, "Pt2": -1.16}, "mean_basin_volumes_Å3": {"Ba": 27.5, "Pt": 29.4, "Zn": 19.6}}, "structure": {"cell": {"a": 4.489, "b": 11.458, "c": 14.803}, "sites": [["Ba", "4c", 0, -0.0042, 0.25], ["Ba", "8f", 0, 0.2758, 0.1059], ["Pt", "4c", 0, 0.6822, 0.25], ["Pt", "8f", 0, 0.4339, 0.5791], ["Zn", "4a", 0, 0, 0]], "relaxed_in": "r²SCAN", "starting_structure": "a guess, made by putting other elements into a known structure and scaling its cell"}, "ground_state": {"method": "r²SCAN", "program": "our DFT code", "energy_above_hull_meV_per_atom": 54, "magnetic_order": "none"}, "run_times": {"this_property": ["Our DFT code, r²SCAN single point with Bader charges (14 atoms, 288 k-points): 33 s on 16 vCPUs (Intel Xeon)."]}}